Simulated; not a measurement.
{"property": "nucleation of a metal on a surface: a small cluster, flat against heaped", "metal": "Zn", "atoms": 6, "substrate": "bare ZrN(100)", "series": ["Zn clusters on bare ZrN(100), by the number of atoms", "Clusters of 6 atoms on bare ZrN(100), by the metal", "Clusters of 6 Zn atoms, by the substrate"], "slab": "The slab was cut from the bulk crystal, with 4 atomic layers. The lowest 2 are held at the bulk's places. Its cell has 104 atoms. ", "method": "Plane-wave PAW DFT, with a dipole correction, a 3×3 k-mesh and 0.15 eV of Gaussian smearing, from which the energies are extrapolated to none. r²SCAN+rVV10 (cutoff 510 eV) chose the structures. RPBE (510 eV) and PBEsol (510 eV) relaxed those again wherever they give a value, with no wider search. All are on r²SCAN+rVV10's lattice. In the DFT code each final energy had a search for lower electronic states with collinear spins, which doesn't try every magnetic order. There is no spin–orbit, zero-point or thermal term, and no vibrations were calculated. The free atom is in each method's lowest state, which needn't be the real atom's.", "search": "The learned potentials PET-MAD-S v1.6.0 and PET-OMat-S v1.0.0 (with D3) and a third one relaxed 490 random, grown and altered starts, and any that split or came within 4.3 Å of its periodic image was dropped. r²SCAN+rVV10 at 450 eV on a 2×2 k-mesh shifted off Γ began to relax 20 of their low structures, and went on with 8, of which 3 had the full settings. A potential also chose some of the relaxations' steps, but every structure here ends on DFT's own forces (at most 0.06 eV/Å, or 0.08 in the other relaxed methods).", "definitions": "A cluster is heaped if an atom sits on top of others, or stands over 1.2 Å above one and clearly further from the slab, so an upright one counts. Any other is called flat, and can be tilted, puckered or even three-dimensional. Either may be a saddle. One under which a bond of the slab has parted counts apart, as reacted. Reactions, alloying and defects weren't searched for. But for their difference, the energies are of the lower of flat and heaped, and a positive binding is a gain.", "known_errors": "This method missed our own marks against measurements. In r²SCAN+rVV10, dimers' binding on metals had a median error of 47% (0.09 eV; always guessing the measured median gives 34%), too strong in 6 of 14, with the right sign in 10 of 11 changes over 0.1 eV. Lone atoms' binding, nearly all on metals, had a median error of 26% (0.53 eV; always guessing the measured median gives 15%), too strong in 21 of 26, with the right sign in 48 of 62 changes over 0.1 eV. Whether the flat cluster of six is the lower gave the observed wetting in 50 of 59 pairs, and wrongly said 'wets' in 9 and 'does not wet' in 0, while guessing that metals alone are wetted gets 50. No nitride, silica or passivated face was among these. A search of twice the effort from another seed, on 25 random pairs of this sort, ended over 0.1 eV lower for 8 of 129 structures and as much higher for 1 (by at most 1.2 eV, or 11% of that one's binding against free atoms). It found 6 forms that the first hadn't, and missed 3. With a denser mesh (and a metal one layer thicker) or a wider sheet, the binding per atom of 12 clusters of four against free atoms moved by at most 0.09 eV (2%). Heaped less flat moved by at most 0.11 eV (10% of its mean size), but for one case whose new search missed the lowest heap, by 2.0 eV.", "doubts": ["Some of these results are doubtful; see the notes after them."], "note": "Its flat form's atoms differ in height by 1.0 Å, so that form isn't a level layer.", "energies_eV": {"heaped less flat, for the whole cluster (positive if flat is lower)": {"r²SCAN+rVV10": 0.24, "RPBE": 0.09, "PBEsol": 0.22}, "binding per atom, against lone adatoms": {"r²SCAN+rVV10": 0.35, "RPBE": 0.28, "PBEsol": 0.4}, "binding of the last atom, against a lone adatom": {"r²SCAN+rVV10": 0.42, "RPBE": 0.46, "PBEsol": 0.59}, "energy per atom over the bulk metal": {"r²SCAN+rVV10": 0.4, "RPBE": 0.33, "PBEsol": 0.48}, "binding per atom, against free atoms": {"r²SCAN+rVV10": 1.28, "RPBE": 0.41, "PBEsol": 1.1}, "binding against two clusters, of 4 and 2 atoms": {"r²SCAN+rVV10": 0.66, "RPBE": 0.66, "PBEsol": 0.83}, "binding against two clusters, of 3 and 3 atoms": {"r²SCAN+rVV10": 0.97, "RPBE": 0.68, "PBEsol": 1.01}}, "agreement_on_the_sign": {"heaped less flat, for the whole cluster (positive if flat is lower)": "all 3 methods agree", "binding per atom, against lone adatoms": "all 3 methods agree"}, "structures_in_r²SCAN+rVV10": {"surface_cell_ang": [[11.67, 0.0], [0.0, 11.67]], "flat": {"shape": "three-dimensional", "raised_atoms": 0, "distances_between_neighbours_ang": [2.43, 2.46, 2.53, 2.54, 2.56, 2.57, 2.57, 2.58, 3.27, 3.31], "each_atom's_nearest_in_the_slab_ang": ["N 2.16", "N 2.15", "Zr 3.04", "N 2.17", "Zr 2.92, N 3.13", "Zr 2.91, N 3.09"], "heights_over_the_clean_slab's_highest_atom_but_H_ang": [2.01, 1.97, 2.97, 2.01, 2.72, 2.69], "largest_move_of_a_slab_atom_but_H_ang": 0.18, "bader_charge_e": -1.32, "atoms'_Hirshfeld_moments_muB": [0.0, 0.0, 0.0, 0.0, 0.0, 0.0], "moment_of_the_cell_muB": 0.0, "work_function_eV": 3.99, "binding_within_the_cluster_lifted_off_and_frozen_eV": 1.34, "binding_of_that_frozen_cluster_to_the_slab_eV": 6.36, "distance_to_its_periodic_image_ang": 7.1, "atoms_from_its_middle_ang": ["Zn 2.25 0.82 -0.39", "Zn -0.51 2.57 -0.42", "Zn -0.09 0.36 0.58", "Zn -2.41 -0.15 -0.38", "Zn 1.56 -1.55 0.32", "Zn -0.81 -2.05 0.29"], "nearest_slab_atoms_ang": ["N -0.50 2.48 -2.57", "N 2.16 0.70 -2.55", "N -2.27 -0.19 -2.54", "Zr -1.87 -2.46 -2.39", "Zr 2.66 -1.54 -2.39", "Zr 1.76 2.99 -2.40", "Zr -4.56 -0.63 -2.42", "Zr -0.96 4.77 -2.42", "Zr 4.44 1.18 -2.43", "Zr -2.78 2.08 -2.40", "Zr -0.05 0.24 -2.46", "N 0.39 -1.97 -2.55"]}, "heaped": {"shape": "three-dimensional", "raised_atoms": 1, "distances_between_neighbours_ang": [2.42, 2.47, 2.47, 2.56, 2.56, 2.63, 2.63, 3.14], "each_atom's_nearest_in_the_slab_ang": ["N 2.22", "N 2.20", "Zr 4.26", "N 2.19", "Zr 2.92", "N 2.22"], "heights_over_the_clean_slab's_highest_atom_but_H_ang": [2.04, 2.01, 4.03, 2.01, 2.87, 2.04], "largest_move_of_a_slab_atom_but_H_ang": 0.19, "bader_charge_e": -1.28, "atoms'_Hirshfeld_moments_muB": [0.0, 0.0, 0.0, 0.0, 0.0, 0.0], "moment_of_the_cell_muB": 0.0, "work_function_eV": 4.09, "binding_within_the_cluster_lifted_off_and_frozen_eV": 1.73, "binding_of_that_frozen_cluster_to_the_slab_eV": 5.73, "distance_to_its_periodic_image_ang": 7.0, "atoms_from_its_middle_ang": ["Zn -0.63 2.60 -0.46", "Zn 0.31 -2.09 -0.49", "Zn 1.35 -0.89 1.53", "Zn 2.04 0.53 -0.49", "Zn -0.43 0.28 0.37", "Zn -2.64 -0.44 -0.46"], "nearest_slab_atoms_ang": ["N 2.02 0.59 -2.68", "N 0.24 -2.10 -2.68", "N -0.65 2.34 -2.67", "N -2.41 -0.31 -2.67", "Zr -0.20 0.13 -2.54", "Zr -1.10 4.63 -2.52", "Zr -4.70 -0.78 -2.52", "Zr 2.52 -1.68 -2.49", "Zr -2.02 -2.59 -2.52", "Zr 1.61 2.86 -2.52", "Zr 4.29 1.03 -2.53", "Zr 0.70 -4.36 -2.53", "Zr -2.92 1.94 -2.51"]}}, "lone_adatom": {"binding_against_the_free_atom_eV": {"r²SCAN+rVV10": 0.93, "RPBE": 0.13, "PBEsol": 0.7}, "in_r²SCAN+rVV10": {"each_atom's_nearest_in_the_slab_ang": ["N 2.14"], "heights_over_the_clean_slab's_highest_atom_but_H_ang": [1.99], "largest_move_of_a_slab_atom_but_H_ang": 0.15, "bader_charge_e": -0.41, "atoms'_Hirshfeld_moments_muB": [0.0], "moment_of_the_cell_muB": 0.0, "work_function_eV": 3.02}}, "free_atom's_unpaired_electrons": {"r²SCAN+rVV10": 0.0, "RPBE": 0.0, "PBEsol": 0.0}, "bulk_metal_cohesive_energy_eV": {"r²SCAN+rVV10": 1.69, "RPBE": 0.74, "PBEsol": 1.58}, "clean_slab_in_r²SCAN+rVV10": {"work_function_eV": 2.29}, "other_runs": "Those of the lone adatom, the clean slab and the other references are in this pair's record of two atoms, and each smaller cluster's in its own.", "notes_on_the_results": {"doubts": ["With 5 and 6 Zn a learned potential gave a lower structure that came too near its periodic image, such as an endless chain, so a larger cell may hold a lower and longer shape.", "The program questioned the state or energy of the heaped cluster of 5 in r²SCAN+rVV10 (density_in_vacuum), the heaped cluster of 5 in RPBE (density_in_vacuum), the heaped cluster in r²SCAN+rVV10 (density_in_vacuum) and the heaped cluster in RPBE (density_in_vacuum)."]}, "run_times": ["relaxations with a learned potential, and not DFT, 5 runs (110 atoms): 1 to 31 s each on one shared H100.", "search for a cluster's structures on the learned potential PET-MAD-S v1.6.0 (110 atoms): 525 s on 8 vCPUs (Intel Xeon).", "search for a cluster's structures on the learned potential PET-OMat-S v1.0.0 (110 atoms): 522 s on 8 vCPUs (AMD EPYC).", "r²SCAN+rVV10 points of a first look at a cluster, in the DFT code, 9 runs (110 atoms): 11 to 17 s each on one H100.", "r²SCAN+rVV10 points of a first look at a cluster (first steps chosen on PET-MAD-S v1.6.0, corrected to them), in the DFT code, 5 runs (110 atoms): 18 to 27 s each on one H100.", "r²SCAN+rVV10 points of a first look at a cluster (first steps chosen on PET-OMat-S v1.0.0, corrected to them), in the DFT code, 6 runs (110 atoms): 19 to 26 s each on one H100.", "r²SCAN+rVV10 points that relax a cluster (first steps chosen on PET-OMat-S v1.0.0, corrected to them), in the DFT code, 2 runs (110 atoms): 24 to 33 s each on one H100.", "r²SCAN+rVV10 points that relax a cluster, in the DFT code, 5 runs (110 atoms): 10 to 19 s each on one H100.", "r²SCAN+rVV10 points that relax a cluster, with the search for lower states (first steps chosen on PET-OMat-S v1.0.0, corrected to them), in the DFT code (110 atoms): 82 s on one H100.", "r²SCAN+rVV10 points that relax a cluster, with the search for lower states, in the DFT code, 2 runs (110 atoms): 75 to 101 s each on one H100.", "RPBE points that relax a cluster, with the search for lower states (first steps chosen on PET-OMat-S v1.0.0, corrected to them), in the DFT code (110 atoms): 42 s on one H100.", "PBEsol points that relax a cluster, with the search for lower states (first steps chosen on PET-OMat-S v1.0.0, corrected to them), in the DFT code (110 atoms): 51 s on one H100.", "r²SCAN+rVV10 single points of a cluster lifted off its slab, with the search for lower states, in the DFT code, 2 runs (6 atoms): 14 to 16 s each on one H100.", "RPBE points that relax a cluster, with the search for lower states, in the DFT code (110 atoms): 42 s on one H100.", "PBEsol points that relax a cluster, with the search for lower states, in the DFT code (110 atoms): 31 s on one H100."]}